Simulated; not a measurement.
{"material": "Fm-3m NdSb(100) on P4/nmm TmOI(001)", "family": "metals on semiconductors and insulators", "design": {"substrate": "TmOI", "film": "NdSb", "fit": 1}, "method": "One abrupt interface between two stoichiometric slabs in vacuum, at 0 K, with the film strained to the substrate. Indices are on the axes of each space group's standard setting. Each crystal was relaxed beforehand in r²SCAN+rVV10 in VASP. The learned potential PET-MAD ranked its faces and endings, and with D3 chose the arrangement, and but for magnetic metals and some other magnets set the film's thinning and inner displacements and each slab's far face, which DFT holds as they are. r²SCAN+rVV10 in our DFT code (PAW, 480 eV, dipole correction) relaxed up to 6 Å on each side of the interface, and the same atoms of each slab alone, for up to three pairs of endings. The values are those of the pair with the highest work of separation less the cost of its two cuts, which is the potential's less what the bare slabs gain in DFT. Band edges are those of the unstrained bulk crystals in HSE06, plus any spin–orbit shift from r²SCAN in VASP, lined up by the atoms' potentials in each slab's middle, and followed to the interface along any field there.", "check_against_measurements": {"summary": "The barriers were compared with published measurements on 249 pairs, whatever face was measured and with a pair's two barriers related by its measured gap, and were 0.45 eV off for electrons and 0.53 for holes (root mean square), with the largest misses on wide gaps. Their differences between two substrates under one metal beat predicting none, though for electrons only narrowly without the gaps of over 5 eV, but those between two metals on one substrate didn't: they were 0.44 eV off against 0.38, though 70% of those measured at 0.2 eV or more had the right sign. The works were compared with those of 62 pairs, mostly from liquid drops on ceramics or glass and then raised by 28% (the median by which the solid metals' calculated surface energies exceed their liquids' measured surface tensions), and were 0.76 J/m² too high on average, most of all on nitrides, SiC and diamond, and their differences were worse than predicting none (1.04 against 0.54 J/m²). The dipole is unchecked. Where two metals' barriers were calculated to differ by 0.65 eV or more, the measured difference was typically a third of that, so a ranking of metals is the calculation's, and may not hold in real contacts. The 25 electron barriers that were calculated at 0.6 eV or less, with 1.5 eV or more for holes, were 0.5 eV too low on average. About a fifth of the library was added after this comparison: most of its magnets, ordered alloys and semimetals, every crystal of over 24 atoms, and those with Pr, Nd or a noble gas. Eleven electron barriers with those metals, seven of them Cr's, were then 0.77 eV off, or 0.43 without Cr on BN, which was 2.2 eV too low. Three more were stopped unfinished.", "properties": {"electron barrier": {"bar": "missed, with an error in a change of substrate of 0.63 eV, against a bar of 0.40 and 1.31 for predicting no change", "least_change_taken_as_resolved": "0.65 eV"}, "hole barrier": {"bar": "missed, with an error in a change of substrate of 0.80 eV, against a bar of 0.40 and 1.71 for predicting no change", "least_change_taken_as_resolved": "0.8 eV"}}, "failed": {"a barrier's change between two metals on one substrate": "an error of 0.44 eV, against a bar of 0.40 and 0.38 for predicting no change", "work of separation": "an error in a change of 1.04 J/m², against a bar of 0.45 and 0.54 for predicting no change"}}, "known_limit": "Against measurements of liquid metals on crystals with a gap, this method's works of separation did worse than predicting no change. They are those of ideal, clean faces, and can be many times the measured ones, above all on diamond, SiC and nitrides. Where our DFT code holds a lanthanide's 4f shell in the core, it uses pslibrary's PAW files with an added f projector. That projector was set by agreement with VASP, so a repeat in VASP isn't wholly independent.", "warnings": ["The 4f electrons of Nd and Tm are held in the core, as for a trivalent atom, by pslibrary's PAW files with an added f projector that was set by agreement with VASP.", "Nothing tests how far the two crystals would react in time, or whether this interface could be grown. Other faces, endings or oxygen contents can give very different values."], "caution": "Some of these results are doubtful; see the notes after them.", "substrate": {"formula": "TmOI", "space_group": "P4/nmm", "lattice_lengths_A": [3.853, 3.853, 9.14], "face": "(001)", "cells_in_the_ending": 1, "outer_planes_before_relaxing": "I, Tm at 1.9 Å, O₂ at 3.0 Å", "on_the_relaxed_bare_face": "each element's outermost atom lies at a depth of 0.0 Å for I, 1.9 Å for Tm and 2.9 Å for O", "hse06_gap_eV": 4.01, "r2scan_rvv10_gap_without_spin_orbit_coupling_eV": 3.72, "spin_orbit_coupling_included": true, "bare_ionisation_energy_eV": 6.48, "bare_electron_affinity_eV": 2.47}, "film": {"formula": "NdSb", "space_group": "Fm-3m", "lattice_lengths_A": [6.386, 6.386, 6.386], "face": "(100)", "cells_in_the_ending": 1, "outer_planes_before_relaxing": "NdSb, NdSb at 3.2 Å", "on_the_relaxed_bare_face": "each element's outermost atom lies at a depth of 0.0 Å for Sb and 0.2 Å for Nd", "note": "The lattice lengths are the unstrained crystal's, and the bare levels the strained film's.", "bare_work_function_eV": 3.99}, "fit": "4 cells of NdSb(100) on 5 of TmOI(001), with [01-1] along [120], in 74.2 Å² and 92 atoms; the film is strained by −4.6% and −4.6% in the plane and +0.3% along its normal", "values": {"electron_barrier_eV": 1.18, "hole_barrier_eV": 2.83, "work_of_separation_J_per_m2": 0.26, "shortest_distance_across_A": 3.79, "interface_dipole_eV": 0.34}, "standard_errors": {}, "definitions": {"electron_barrier_eV": "The substrate's conduction edge less the Fermi level.", "hole_barrier_eV": "The Fermi level less the substrate's valence edge.", "work_of_separation_J_per_m2": "The energy to part the interface into two relaxed slabs, with the film still strained.", "shortest_distance_across_A": "The shortest distance between an atom of the substrate and one of the film.", "interface_dipole_eV": "How far joining raises the film's levels against the substrate's, from where a common vacuum level puts them."}, "search": ["the learned potential PET-MAD, with D3's dispersion, relaxed 32 placings, and has a work of separation of 0.36 J/m² for this one", "TmOI ends, before relaxing and in one cell of its face, in I, Tm at 1.9 Å, O₂ at 3.0 Å", "NdSb ends, before relaxing and in one cell of its face, in NdSb, NdSb at 3.2 Å", "the potential has no spin, and was given Y in place of Tm and La in place of Nd"], "other_endings": [], "bonding": "shortest distance across 3.79 Å (Nd–I, the film's atom first); contacts within 1.17 times their covalent radii and 0.7 Å of both atoms' shortest: Nd–I 1.3 per nm² at 3.79 Å", "structure": {"cell_A": [[3.853, 7.705, 0.0], [-7.705, 3.853, 0.0], [0.0, 0.0, 43.2]], "symbols": "I Tm O O Tm I I Tm O O Tm I I Tm O O Tm I I Tm O O Tm I I Tm O O Tm I I Tm O O Tm I I Tm O O Tm I I Tm O O Tm I I Tm O O Tm I I Tm O O Tm I Nd Sb Nd Sb Nd Sb Nd Sb Nd Sb Nd Sb Nd Sb Nd Sb Nd Sb Nd Sb Nd Sb Nd Sb Nd Sb Nd Sb Nd Sb Nd Sb", "substrate_atoms": 60, "positions_from_the_learned_potential_A": [[-1.93, 3.85, 7.19], [-3.85, 5.78, 9.11], [-3.85, 3.85, 10.23], [-1.93, 5.78, 10.23], [-1.93, 3.85, 11.34], [-3.85, 5.78, 13.23], [-1.93, 3.85, 16.47], [-3.85, 5.78, 18.35], [-3.85, 3.85, 19.5], [-1.93, 5.78, 19.47], [-1.92, 3.87, 20.57], [-3.79, 5.85, 22.52], [-1.93, 7.7, 7.19], [-3.85, 9.63, 9.11], [-3.85, 7.7, 10.23], [-1.93, 9.63, 10.23], [-1.93, 7.71, 11.34], [-3.85, 9.63, 13.23], [-1.93, 7.71, 16.47], [-3.85, 9.63, 18.35], [-3.85, 7.71, 19.48], [-1.93, 9.63, 19.5], [-1.93, 7.7, 20.57], [-3.93, 9.68, 22.52], [-5.78, 3.85, 7.19], [0.0, 1.92, 9.11], [-3.85, 11.56, 10.23], [-5.78, 5.78, 10.23], [-5.78, 3.85, 11.34], [-0.0, 1.93, 13.23], [-5.78, 3.85, 16.47], [-0.0, 1.93, 18.35], [0.0, 0.0, 19.47], [-5.78, 5.78, 19.48], [-5.79, 3.86, 20.57], [0.07, 1.86, 22.53], [1.93, 3.85, 7.19], [0.0, 5.78, 9.11], [0.0, 3.85, 10.23], [1.93, 5.78, 10.23], [1.93, 3.85, 11.34], [-0.0, 5.78, 13.23], [1.93, 3.85, 16.47], [0.0, 5.79, 18.35], [0.0, 3.85, 19.49], [1.92, 5.78, 19.48], [1.93, 3.86, 20.56], [-0.05, 5.7, 22.53], [1.93, 7.7, 7.19], [0.0, 9.63, 9.11], [0.0, 7.7, 10.23], [-1.93, 1.92, 10.23], [1.93, 7.71, 11.34], [-0.0, 9.63, 13.23], [1.93, 7.71, 16.47], [-3.85, 1.93, 18.37], [0.0, 7.71, 19.51], [-1.93, 1.93, 19.5], [1.94, 7.7, 20.57], [-3.85, 1.93, 22.59], [-0.96, 2.91, 35.82], [-3.85, 1.94, 36.01], [-3.85, 1.93, 32.62], [-0.96, 2.9, 32.6], [-0.97, 2.91, 29.33], [-3.86, 1.95, 29.39], [-3.86, 1.95, 26.13], [-0.98, 2.93, 26.14], [0.96, 6.76, 35.82], [-1.93, 5.8, 36.01], [-1.93, 5.79, 32.62], [0.96, 6.75, 32.6], [0.96, 6.76, 29.34], [-1.93, 5.8, 29.3], [-1.93, 5.8, 25.88], [0.97, 6.78, 26.15], [-4.82, 4.83, 35.82], [-0.0, 0.02, 36.01], [-0.0, 0.01, 32.62], [-4.82, 4.83, 32.6], [-4.82, 4.83, 29.33], [-0.0, 0.02, 29.3], [-0.0, 0.03, 25.91], [-4.83, 4.83, 26.14], [-2.89, 8.68, 35.82], [1.92, 3.87, 36.01], [1.92, 3.86, 32.62], [-2.89, 8.68, 32.6], [-2.89, 8.68, 29.33], [1.92, 3.87, 29.37], [1.92, 3.88, 26.13], [-2.88, 8.68, 26.14]], "relaxed_positions_A": [[-1.93, 3.85, 7.19], [-3.85, 5.78, 9.11], [-3.85, 3.85, 10.23], [-1.93, 5.78, 10.23], [-1.93, 3.85, 11.34], [-3.85, 5.78, 13.23], [-1.93, 3.85, 16.47], [-3.85, 5.77, 18.35], [-3.85, 3.85, 19.42], [-1.93, 5.78, 19.4], [-1.92, 3.86, 20.47], [-3.82, 5.82, 22.34], [-1.93, 7.7, 7.19], [-3.85, 9.63, 9.11], [-3.85, 7.7, 10.23], [-1.93, 9.63, 10.23], [-1.93, 7.71, 11.34], [-3.85, 9.63, 13.23], [-1.93, 7.71, 16.47], [-3.85, 9.63, 18.35], [-3.85, 7.71, 19.4], [-1.92, 9.63, 19.42], [-1.93, 7.7, 20.47], [-3.89, 9.66, 22.33], [-5.78, 3.85, 7.19], [0.0, 1.92, 9.11], [-3.85, 11.56, 10.23], [-5.78, 5.78, 10.23], [-5.78, 3.85, 11.34], [0.0, 1.93, 13.23], [-5.78, 3.85, 16.47], [-0.01, 1.93, 18.35], [-0.0, 0.0, 19.4], [-5.78, 5.78, 19.4], [-5.79, 3.86, 20.47], [0.04, 1.9, 22.34], [1.93, 3.85, 7.19], [0.0, 5.78, 9.11], [0.0, 3.85, 10.23], [1.93, 5.78, 10.23], [1.93, 3.85, 11.34], [0.0, 5.78, 13.23], [1.93, 3.85, 16.47], [0.0, 5.78, 18.35], [-0.0, 3.85, 19.4], [1.93, 5.78, 19.4], [1.93, 3.85, 20.45], [-0.03, 5.74, 22.34], [1.93, 7.7, 7.19], [0.0, 9.63, 9.11], [0.0, 7.7, 10.23], [-1.93, 1.92, 10.23], [1.93, 7.71, 11.34], [0.0, 9.63, 13.23], [1.93, 7.71, 16.47], [-3.85, 1.93, 18.36], [-0.0, 7.71, 19.42], [-1.93, 1.93, 19.42], [1.94, 7.7, 20.47], [-3.85, 1.93, 22.44], [-0.96, 2.92, 35.84], [-3.85, 1.95, 36.03], [-3.85, 1.94, 32.64], [-0.96, 2.91, 32.62], [-0.97, 2.91, 29.39], [-3.85, 1.95, 29.42], [-3.85, 1.95, 26.23], [-0.97, 2.92, 26.11], [0.96, 6.77, 35.84], [-1.93, 5.81, 36.03], [-1.93, 5.8, 32.64], [0.96, 6.76, 32.62], [0.96, 6.77, 29.39], [-1.93, 5.8, 29.44], [-1.93, 5.8, 26.29], [0.97, 6.76, 26.11], [-4.82, 4.84, 35.84], [-0.0, 0.03, 36.03], [-0.0, 0.02, 32.64], [-4.82, 4.84, 32.62], [-4.82, 4.83, 29.39], [-0.0, 0.02, 29.44], [-0.0, 0.02, 26.29], [-4.83, 4.83, 26.11], [-2.89, 8.7, 35.84], [1.93, 3.88, 36.03], [1.93, 3.87, 32.64], [-2.89, 8.69, 32.62], [-2.89, 8.69, 29.39], [1.93, 3.87, 29.46], [1.93, 3.87, 26.34], [-2.89, 8.68, 26.11]], "largest_force_eV_per_A": 0.016}, "notes_on_the_results": {"warnings": ["In the slab of TmOI, the elements' potentials have shifted from the bulk's by amounts that differ by 0.31 eV, and their mean places its edges.", "NdSb has few states at its Fermi level, which its faces, strain or doping can therefore move, and it's calculated without spin–orbit coupling."]}, "run_times": ["structure search with the learned potential PET-MAD and D3 (92 atoms): 64 s on 16 vCPUs (AMD EPYC).", "r²SCAN+rVV10 potentials and edges of a bulk crystal in our DFT code (6 atoms): 6 s on 16 vCPUs (AMD EPYC).", "HSE06 band edges of a bulk crystal in our DFT code (6 atoms): 29 s on 16 vCPUs (AMD EPYC).", "r²SCAN+rVV10 relaxation of a slab in our DFT code, 3 runs (32 to 92 atoms): 60 to 536 s each on 16 vCPUs (Intel Xeon).", "r²SCAN+rVV10 single point of a slab in our DFT code (92 atoms): 573 s on 60 vCPUs (Intel Xeon).", "r²SCAN+rVV10 single point of a slab in our DFT code, 2 runs (32 to 60 atoms): 139 to 181 s each on 16 vCPUs (AMD EPYC, Intel Xeon)."]}